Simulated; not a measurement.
{"material": "I4/mmm WSi₂(001) on Ia-3 In₂O₃(100)", "family": "metals on semiconductors and insulators", "design": {"substrate": "In2O3", "film": "WSi2", "fit": 1}, "method": "One abrupt interface between two stoichiometric slabs in vacuum, at 0 K, with the film strained to the substrate. Indices are on the axes of each space group's standard setting. Each crystal was relaxed beforehand in r²SCAN+rVV10 in VASP. The learned potential PET-MAD ranked its faces and endings, and with D3 chose the arrangement, and but for magnetic metals and some other magnets set the film's thinning and inner displacements and each slab's far face, which DFT holds as they are. r²SCAN+rVV10 in our DFT code (PAW, 480 eV, dipole correction) relaxed up to 6 Å on each side of the interface, and the same atoms of each slab alone, for up to three pairs of endings. The values are those of the pair with the highest work of separation less the cost of its two cuts, which is the potential's less what the bare slabs gain in DFT. That pair's bare substrate is then looked up in a table, made once beforehand, of the slabs that this library's calculations relaxed for the same cut of that face. The lowest in the same cell and on the same k-mesh is taken, unless one on another mesh, or in a smaller cell that tiles this one, is clearly lower. Any with more paired anions is passed over. The table's slab is run as it stands, in this cell and on this k-mesh, and here it's 0.41 J/m² lower than the search's own. So the work of separation, the substrate's bare levels and the dipole are that slab's. The bare film is the search's own, and may not be its lowest. The field that carries the joined cell's band edges to the interface is still fitted with the search's own slab. Band edges are those of the unstrained bulk crystals in HSE06, plus any spin–orbit shift, lined up by the atoms' potentials in each slab's middle, and followed to the interface along any field there. The spin–orbit shifts of In₂O₃ are from r²SCAN in VASP.", "check_against_measurements": {"summary": "The barriers were compared with published measurements on 249 pairs, whatever face was measured and with a pair's two barriers related by its measured gap, and were 0.45 eV off for electrons and 0.53 for holes (root mean square), with the largest misses on wide gaps. Their differences between two substrates under one metal beat predicting none, though for electrons only narrowly without the gaps of over 5 eV, but those between two metals on one substrate didn't: they were 0.44 eV off against 0.38, though 70% of those measured at 0.2 eV or more had the right sign. The works were compared with those of 62 pairs, mostly from liquid drops on ceramics or glass and then raised by 28% (the median by which the solid metals' calculated surface energies exceed their liquids' measured surface tensions), and were 0.76 J/m² too high on average, most of all on nitrides, SiC and diamond, and their differences were worse than predicting none (1.04 against 0.54 J/m²). The dipole is unchecked. Where two metals' barriers were calculated to differ by 0.65 eV or more, the measured difference was typically a third of that, so a ranking of metals is the calculation's, and may not hold in real contacts. The 25 electron barriers that were calculated at 0.6 eV or less, with 1.5 eV or more for holes, were 0.5 eV too low on average. About a fifth of the library was added after this comparison: most of its magnets, ordered alloys and semimetals, every crystal of over 24 atoms, and those with Pr, Nd or a noble gas. Eleven electron barriers with those metals, seven of them Cr's, were then 0.77 eV off, or 0.43 without Cr on BN, which was 2.2 eV too low. Three more were stopped unfinished.", "properties": {"electron barrier": {"bar": "missed, with an error in a change of substrate of 0.63 eV, against a bar of 0.40 and 1.31 for predicting no change", "least_change_taken_as_resolved": "0.65 eV"}, "hole barrier": {"bar": "missed, with an error in a change of substrate of 0.80 eV, against a bar of 0.40 and 1.71 for predicting no change", "least_change_taken_as_resolved": "0.8 eV"}}, "failed": {"a barrier's change between two metals on one substrate": "an error of 0.44 eV, against a bar of 0.40 and 0.38 for predicting no change", "work of separation": "an error in a change of 1.04 J/m², against a bar of 0.45 and 0.54 for predicting no change"}}, "known_limit": "Against measurements of liquid metals on crystals with a gap, this method's works of separation did worse than predicting no change. They are those of ideal, clean faces, and can be many times the measured ones, above all on diamond, SiC and nitrides.", "warnings": ["Only those faces of In₂O₃ that have small cells were tried, so it may have one of lower energy.", "Nothing tests how far the two crystals would react in time, or whether this interface could be grown. Other faces, endings or oxygen contents can give very different values."], "caution": "Some of these results are doubtful; see the notes after them.", "substrate": {"formula": "In2O3", "space_group": "Ia-3", "lattice_lengths_A": [10.15, 10.15, 10.15], "face": "(100)", "cells_in_the_ending": 1, "outer_planes_before_relaxing": "O, In₂ at 1.2 Å, In₂ at 1.5 Å, O₇ at 2.4 Å (the cut goes through a plane of O₈, and leaves it partly filled, with O)", "on_the_relaxed_bare_face": "each element's outermost atom lies at a depth of 0.0 Å for O and 1.2 Å for In", "hse06_gap_eV": 2.6, "r2scan_rvv10_gap_without_spin_orbit_coupling_eV": 1.61, "spin_orbit_coupling_included": true, "bare_ionisation_energy_eV": 8.23, "bare_electron_affinity_eV": 5.63}, "film": {"formula": "WSi2", "space_group": "I4/mmm", "lattice_lengths_A": [3.204, 3.204, 7.795], "face": "(001)", "cells_in_the_ending": 1, "outer_planes_before_relaxing": "Si, W at 1.3 Å, Si at 2.6 Å", "on_the_relaxed_bare_face": "each element's outermost atom lies at a depth of 0.0 Å for Si and 1.2 Å for W", "note": "The lattice lengths are the unstrained crystal's, and the bare levels the strained film's.", "bare_work_function_eV": 4.61}, "fit": "10 cells of WSi₂(001) on 1 of In₂O₃(100), with [3-10] along [001], in 103.0 Å² and 250 atoms; the film is strained by +0.2% and +0.2% in the plane and +0.1% along its normal", "values": {"electron_barrier_eV": -0.34, "hole_barrier_eV": 2.95, "work_of_separation_J_per_m2": 2.01, "shortest_distance_across_A": 1.6, "interface_dipole_eV": -0.68}, "standard_errors": {"electron_barrier_eV": 0.34, "hole_barrier_eV": 0.34, "interface_dipole_eV": 0.34}, "definitions": {"electron_barrier_eV": "The substrate's conduction edge less the Fermi level.", "hole_barrier_eV": "The Fermi level less the substrate's valence edge.", "work_of_separation_J_per_m2": "The energy to part the interface into two relaxed slabs, with the film still strained.", "shortest_distance_across_A": "The shortest distance between an atom of the substrate and one of the film.", "interface_dipole_eV": "How far joining raises the film's levels against the substrate's, from where a common vacuum level puts them.", "standard_errors": "Rough allowances for tied endings, a field in a slab, charge in r²SCAN's bands or a semimetal's gap on the k-mesh. They aren't statistical, and leave out the method's own error."}, "search": ["the learned potential PET-MAD, with D3's dispersion, relaxed 32 placings of 2 pairs of endings, and has a work of separation of 1.92 J/m² for this one, against its own bare slabs", "In₂O₃ ends, before relaxing and in one cell of its face, in O, In₂ at 1.2 Å, In₂ at 1.5 Å, O₇ at 2.4 Å (the cut goes through a plane of O₈, and leaves it partly filled, with O)", "WSi₂ ends, before relaxing and in one cell of its face, in Si, W at 1.3 Å, Si at 2.6 Å"], "other_endings": ["with In₂O₃ ending in O₂, In₂ at 1.2 Å, In₂ at 1.5 Å, O₆ at 2.3 Å (the cut goes through a plane of O₈, and leaves it partly filled, with O₂), the search's own cells rank 0.57 J/m² behind in the same DFT, and that pair was taken no further"], "bonding": "shortest distance across 1.60 Å (Si–O, the film's atom first); contacts within 1.17 times their covalent radii and 0.7 Å of both atoms' shortest: Si–O 3.9 per nm² at 1.60–1.62 Å, Si–In 4.9 per nm² at 2.52–2.85 Å", "structure": {"cell_A": [[10.15, 0.0, 0.0], [0.0, 10.15, 0.0], [0.0, 0.0, 48.0]], "symbols": "O In In In In O O O O O O O O O O O In In In In In In In In O O O O O O O O O O O O In In In In In In In In O O O O O O O O O O O O In In In In In In In In O O O O O O O O O O O O In In In In In In In In O O O O O O O O O O O O In In In In In In In In O O O O O O O O O O O O In In In In In In In In O O O O O O O O O O O O In In In In In In In In O O O O O O O O O O O In In In In O Si W Si Si W Si Si W Si Si W Si Si W Si Si W Si Si W Si Si W Si Si W Si Si W Si Si W Si Si W Si Si W Si Si W Si Si W Si Si W Si Si W Si Si W Si Si W Si Si W Si Si W Si Si W Si Si W Si Si W Si Si W Si Si W Si Si W Si Si W Si Si W Si Si W Si", "substrate_atoms": 160, "positions_from_the_learned_potential_A": [[9.06, 6.18, 7.25], [4.91, 7.55, 8.77], [9.81, 7.58, 8.46], [2.46, 0.05, 8.99], [8.01, 5.12, 8.66], [1.59, 8.31, 8.9], [9.25, 3.57, 9.46], [6.76, 7.0, 9.01], [3.76, 1.6, 9.35], [3.71, 6.11, 9.55], [8.89, 9.05, 9.54], [6.85, 0.97, 9.55], [6.5, 4.15, 9.74], [1.1, 1.17, 10.0], [9.12, 6.37, 10.13], [4.01, 9.01, 9.85], [7.69, 7.78, 10.85], [7.72, 2.53, 10.57], [2.57, 2.4, 10.92], [2.56, 7.49, 10.8], [5.23, 0.53, 10.69], [10.04, 4.73, 11.0], [10.08, 9.92, 10.97], [5.19, 5.23, 10.89], [9.01, 1.28, 11.86], [3.97, 3.8, 11.79], [6.16, 8.99, 11.77], [1.17, 6.22, 11.81], [3.58, 1.02, 12.17], [1.59, 8.98, 12.05], [6.66, 6.25, 12.11], [8.54, 3.94, 12.23], [3.91, 6.59, 12.25], [6.3, 1.67, 12.23], [8.94, 8.68, 12.39], [1.24, 3.5, 12.16], [2.58, 5.07, 13.04], [7.54, 0.09, 13.03], [9.78, 2.54, 13.39], [0.34, 7.61, 13.37], [5.43, 7.64, 13.34], [4.77, 2.49, 13.39], [7.59, 5.09, 13.7], [2.55, 10.12, 13.69], [6.28, 3.51, 14.47], [3.87, 8.58, 14.47], [1.2, 1.57, 14.47], [8.95, 6.64, 14.47], [6.64, 9.04, 14.56], [8.58, 1.11, 14.56], [3.51, 3.96, 14.56], [1.57, 6.19, 14.56], [1.11, 8.95, 14.92], [6.19, 6.28, 14.92], [3.96, 1.2, 14.92], [9.04, 3.87, 14.92], [2.54, 2.54, 15.89], [2.54, 7.61, 15.89], [7.61, 7.61, 15.89], [7.61, 2.54, 15.89], [0.0, 5.42, 15.89], [5.08, 9.81, 15.89], [5.08, 4.73, 15.89], [0.0, 0.34, 15.89], [3.96, 6.28, 16.86], [9.04, 8.95, 16.86], [1.11, 3.87, 16.86], [6.19, 1.2, 16.86], [8.58, 6.19, 17.23], [6.64, 3.96, 17.23], [1.57, 1.11, 17.23], [3.51, 9.04, 17.23], [8.95, 1.57, 17.32], [1.2, 6.64, 17.32], [3.87, 3.51, 17.32], [6.28, 8.58, 17.32], [7.61, 0.0, 18.09], [2.54, 5.08, 18.09], [4.73, 7.61, 18.43], [5.42, 2.54, 18.43], [0.34, 2.54, 18.43], [9.81, 7.61, 18.43], [2.54, 0.0, 18.77], [7.61, 5.08, 18.77], [1.2, 8.58, 19.54], [8.95, 3.51, 19.54], [6.28, 6.64, 19.54], [3.87, 1.57, 19.54], [1.57, 3.96, 19.63], [3.51, 6.19, 19.63], [8.58, 9.04, 19.63], [6.64, 1.11, 19.63], [6.19, 3.87, 20.0], [1.11, 1.2, 20.0], [9.04, 6.28, 20.0], [3.96, 8.95, 20.0], [7.61, 7.61, 20.97], [7.61, 2.54, 20.97], [2.54, 2.54, 20.97], [2.54, 7.61, 20.97], [5.08, 0.34, 20.97], [0.0, 4.73, 20.97], [0.0, 9.81, 20.97], [5.08, 5.42, 20.97], [9.04, 1.2, 21.94], [3.96, 3.87, 21.94], [6.19, 8.95, 21.94], [1.11, 6.28, 21.94], [3.51, 1.11, 22.31], [1.57, 9.04, 22.31], [6.64, 6.19, 22.31], [8.58, 3.96, 22.31], [3.87, 6.64, 22.4], [6.28, 1.57, 22.4], [8.95, 8.58, 22.4], [1.2, 3.51, 22.4], [2.54, 5.07, 23.15], [7.6, 0.02, 23.12], [9.82, 2.5, 23.46], [0.35, 7.64, 23.5], [5.4, 7.63, 23.48], [4.71, 2.52, 23.48], [7.58, 5.06, 23.81], [2.56, 10.14, 23.84], [6.24, 3.54, 24.53], [3.9, 8.59, 24.75], [1.21, 1.52, 24.57], [8.96, 6.62, 24.79], [6.6, 9.08, 24.63], [8.58, 1.11, 24.66], [3.46, 3.9, 24.68], [1.58, 6.26, 24.73], [1.18, 8.92, 25.13], [6.2, 6.31, 25.06], [4.0, 1.14, 25.1], [9.03, 3.86, 25.02], [2.55, 2.44, 26.03], [2.59, 7.71, 26.14], [7.55, 7.73, 25.97], [7.54, 2.54, 25.93], [0.08, 5.31, 25.84], [5.13, 9.79, 26.09], [5.03, 4.77, 25.99], [10.14, 0.31, 26.04], [3.64, 6.13, 26.83], [9.01, 8.9, 26.92], [1.17, 4.01, 26.94], [6.21, 1.17, 27.04], [6.65, 4.04, 27.23], [1.44, 1.21, 27.36], [3.28, 8.77, 27.99], [8.84, 1.59, 27.3], [0.73, 6.15, 28.7], [3.9, 3.4, 27.39], [6.26, 8.57, 27.41], [7.66, 10.03, 28.11], [2.61, 5.01, 28.22], [5.56, 2.71, 28.4], [0.2, 2.59, 28.29], [1.94, 3.3, 29.51], [2.47, 2.3, 40.75], [3.48, 0.27, 39.48], [2.46, 2.3, 38.23], [3.48, 0.27, 36.93], [2.46, 2.29, 35.64], [3.47, 0.24, 34.32], [2.47, 2.28, 33.07], [3.45, 0.26, 31.69], [2.52, 2.24, 30.61], [3.48, 5.34, 40.75], [4.49, 3.31, 39.48], [3.48, 5.34, 38.23], [4.49, 3.31, 36.93], [3.48, 5.34, 35.64], [4.49, 3.31, 34.35], [3.47, 5.36, 33.03], [4.51, 3.31, 31.82], [3.62, 5.47, 30.52], [4.5, 8.39, 40.75], [5.51, 6.36, 39.48], [4.49, 8.39, 38.23], [5.51, 6.36, 36.93], [4.49, 8.38, 35.64], [5.5, 6.37, 34.34], [4.49, 8.37, 32.9], [5.57, 6.32, 31.82], [3.13, 8.78, 29.6], [9.57, 3.31, 40.75], [0.43, 1.28, 39.48], [9.57, 3.31, 38.23], [0.43, 1.28, 36.93], [9.57, 3.31, 35.64], [0.43, 1.27, 34.34], [9.57, 3.33, 33.05], [0.38, 1.29, 31.8], [9.43, 3.33, 30.52], [0.44, 6.36, 40.75], [1.45, 4.33, 39.48], [0.43, 6.36, 38.23], [1.45, 4.33, 36.93], [0.43, 6.36, 35.64], [1.45, 4.34, 34.33], [0.46, 6.34, 32.99], [1.47, 4.3, 31.74], [0.48, 6.36, 30.3], [1.45, 9.4, 40.75], [2.46, 7.37, 39.48], [1.45, 9.4, 38.23], [2.46, 7.37, 36.93], [1.45, 9.4, 35.64], [2.47, 7.38, 34.32], [1.44, 9.39, 32.98], [2.44, 7.38, 31.71], [1.1, 9.5, 30.35], [6.53, 4.33, 40.75], [7.54, 2.3, 39.48], [6.52, 4.33, 38.23], [7.54, 2.3, 36.93], [6.52, 4.32, 35.64], [7.53, 2.29, 34.35], [6.53, 4.35, 33.07], [7.51, 2.29, 31.84], [6.55, 4.32, 30.56], [7.54, 7.37, 40.75], [8.55, 5.34, 39.48], [7.54, 7.37, 38.23], [8.55, 5.34, 36.93], [7.54, 7.37, 35.64], [8.57, 5.34, 34.34], [7.55, 7.36, 33.08], [8.57, 5.35, 31.77], [7.5, 7.39, 30.57], [8.56, 0.27, 40.75], [9.57, 8.39, 39.48], [8.55, 0.27, 38.23], [9.57, 8.39, 36.93], [8.55, 0.26, 35.64], [9.58, 8.38, 34.34], [8.53, 0.25, 33.06], [9.54, 8.37, 31.77], [8.51, 0.28, 30.5], [5.51, 1.28, 40.75], [6.52, 9.4, 39.48], [5.51, 1.28, 38.23], [6.52, 9.4, 36.93], [5.51, 1.28, 35.64], [6.51, 9.4, 34.35], [5.48, 1.25, 33.05], [6.56, 9.41, 31.83], [5.5, 1.19, 30.52]], "relaxed_positions_A": [[9.06, 6.18, 7.25], [4.91, 7.55, 8.77], [9.81, 7.58, 8.46], [2.46, 0.05, 8.99], [8.01, 5.12, 8.66], [1.59, 8.31, 8.9], [9.25, 3.57, 9.46], [6.76, 7.0, 9.01], [3.76, 1.6, 9.35], [3.71, 6.11, 9.55], [8.89, 9.05, 9.54], [6.85, 0.97, 9.55], [6.5, 4.15, 9.74], [1.1, 1.17, 10.0], [9.12, 6.37, 10.13], [4.01, 9.01, 9.85], [7.69, 7.78, 10.85], [7.72, 2.53, 10.57], [2.57, 2.4, 10.92], [2.56, 7.49, 10.8], [5.23, 0.53, 10.69], [10.04, 4.73, 11.0], [10.08, 9.92, 10.97], [5.19, 5.23, 10.89], [9.01, 1.28, 11.86], [3.97, 3.8, 11.79], [6.16, 8.99, 11.77], [1.17, 6.22, 11.81], [3.58, 1.02, 12.17], [1.59, 8.98, 12.05], [6.66, 6.25, 12.11], [8.54, 3.94, 12.23], [3.91, 6.59, 12.25], [6.3, 1.67, 12.23], [8.94, 8.68, 12.39], [1.24, 3.5, 12.16], [2.58, 5.07, 13.04], [7.54, 0.09, 13.03], [9.78, 2.54, 13.39], [0.34, 7.61, 13.37], [5.43, 7.64, 13.34], [4.77, 2.49, 13.39], [7.59, 5.09, 13.7], [2.55, 10.12, 13.69], [6.28, 3.51, 14.47], [3.87, 8.58, 14.47], [1.2, 1.57, 14.47], [8.95, 6.64, 14.47], [6.64, 9.04, 14.56], [8.58, 1.11, 14.56], [3.51, 3.96, 14.56], [1.57, 6.19, 14.56], [1.11, 8.95, 14.92], [6.19, 6.28, 14.92], [3.96, 1.2, 14.92], [9.04, 3.87, 14.92], [2.54, 2.54, 15.89], [2.54, 7.61, 15.89], [7.61, 7.61, 15.89], [7.61, 2.54, 15.89], [0.0, 5.42, 15.89], [5.08, 9.81, 15.89], [5.08, 4.73, 15.89], [0.0, 0.34, 15.89], [3.96, 6.28, 16.86], [9.04, 8.95, 16.86], [1.11, 3.87, 16.86], [6.19, 1.2, 16.86], [8.58, 6.19, 17.23], [6.64, 3.96, 17.23], [1.57, 1.11, 17.23], [3.51, 9.04, 17.23], [8.95, 1.57, 17.32], [1.2, 6.64, 17.32], [3.87, 3.51, 17.32], [6.28, 8.58, 17.32], [7.61, 0.0, 18.09], [2.54, 5.08, 18.09], [4.73, 7.61, 18.43], [5.42, 2.54, 18.43], [0.34, 2.54, 18.43], [9.81, 7.61, 18.43], [2.54, 0.0, 18.77], [7.61, 5.08, 18.77], [1.2, 8.58, 19.54], [8.95, 3.51, 19.54], [6.28, 6.64, 19.54], [3.87, 1.57, 19.54], [1.57, 3.96, 19.63], [3.51, 6.19, 19.63], [8.58, 9.04, 19.63], [6.64, 1.11, 19.63], [6.19, 3.87, 20.0], [1.11, 1.2, 20.0], [9.04, 6.28, 20.0], [3.96, 8.95, 20.0], [7.61, 7.61, 20.97], [7.61, 2.54, 20.97], [2.54, 2.54, 20.97], [2.54, 7.61, 20.97], [5.08, 0.34, 20.97], [0.0, 4.73, 20.97], [0.0, 9.81, 20.97], [5.08, 5.42, 20.97], [9.04, 1.2, 21.94], [3.96, 3.87, 21.94], [6.19, 8.95, 21.94], [1.11, 6.28, 21.94], [3.51, 1.11, 22.31], [1.57, 9.04, 22.31], [6.64, 6.19, 22.31], [8.58, 3.96, 22.31], [3.87, 6.64, 22.4], [6.28, 1.57, 22.4], [8.95, 8.58, 22.4], [1.2, 3.51, 22.4], [2.55, 5.06, 23.14], [7.59, 0.01, 23.13], [9.82, 2.52, 23.48], [0.33, 7.62, 23.5], [5.42, 7.63, 23.49], [4.73, 2.53, 23.5], [7.59, 5.07, 23.84], [2.57, 10.14, 23.85], [6.26, 3.54, 24.55], [3.92, 8.6, 24.67], [1.21, 1.54, 24.67], [8.95, 6.62, 24.8], [6.61, 9.08, 24.66], [8.56, 1.13, 24.63], [3.49, 3.93, 24.67], [1.55, 6.2, 24.7], [1.16, 8.9, 25.08], [6.18, 6.31, 25.07], [3.99, 1.15, 25.11], [9.06, 3.86, 25.02], [2.59, 2.51, 26.03], [2.63, 7.6, 25.98], [7.54, 7.72, 26.03], [7.58, 2.56, 25.98], [0.08, 5.31, 25.92], [5.12, 9.8, 26.15], [5.07, 4.77, 26.05], [10.06, 0.26, 25.94], [3.6, 6.08, 26.91], [9.02, 8.91, 26.94], [1.21, 3.94, 27.01], [6.29, 1.18, 27.07], [6.72, 4.05, 27.25], [1.5, 0.95, 27.44], [3.22, 9.12, 27.48], [9.02, 1.61, 27.28], [0.78, 6.04, 28.98], [3.99, 3.38, 27.37], [6.27, 8.59, 27.45], [7.7, 10.03, 28.2], [2.7, 4.89, 28.4], [5.64, 2.72, 28.51], [0.13, 2.75, 28.44], [2.19, 2.73, 29.25], [2.45, 2.32, 41.01], [3.46, 0.29, 39.74], [2.44, 2.32, 38.49], [3.46, 0.29, 37.18], [2.44, 2.32, 35.9], [3.46, 0.28, 34.59], [2.45, 2.31, 33.31], [3.43, 0.32, 32.03], [2.41, 2.29, 30.79], [3.46, 5.37, 41.01], [4.47, 3.34, 39.74], [3.46, 5.37, 38.49], [4.47, 3.34, 37.18], [3.46, 5.37, 35.9], [4.47, 3.35, 34.59], [3.46, 5.39, 33.29], [4.48, 3.35, 32.04], [3.52, 5.5, 30.76], [4.48, 8.41, 41.01], [5.49, 6.38, 39.74], [4.47, 8.41, 38.49], [5.49, 6.38, 37.18], [4.47, 8.41, 35.9], [5.49, 6.39, 34.58], [4.47, 8.4, 33.18], [5.53, 6.37, 32.05], [2.18, 9.96, 28.37], [9.55, 3.34, 41.01], [0.41, 1.31, 39.74], [9.55, 3.34, 38.49], [0.41, 1.31, 37.18], [9.55, 3.34, 35.9], [0.4, 1.31, 34.59], [9.54, 3.33, 33.29], [0.35, 1.26, 32.02], [9.41, 3.34, 30.73], [0.42, 6.38, 41.01], [1.43, 4.35, 39.74], [0.41, 6.38, 38.49], [1.43, 4.35, 37.18], [0.41, 6.38, 35.9], [1.43, 4.35, 34.59], [0.44, 6.4, 33.27], [1.43, 4.34, 32.08], [0.53, 6.35, 30.56], [1.43, 9.43, 41.01], [2.44, 7.4, 39.74], [1.43, 9.43, 38.49], [2.44, 7.4, 37.18], [1.43, 9.43, 35.9], [2.45, 7.4, 34.59], [1.4, 9.44, 33.28], [2.4, 7.42, 32.03], [1.55, 9.49, 30.62], [6.51, 4.35, 41.01], [7.52, 2.32, 39.74], [6.5, 4.35, 38.49], [7.52, 2.32, 37.18], [6.5, 4.35, 35.9], [7.51, 2.32, 34.6], [6.51, 4.37, 33.27], [7.51, 2.29, 32.07], [6.57, 4.29, 30.7], [7.52, 7.4, 41.01], [8.53, 5.37, 39.74], [7.52, 7.4, 38.49], [8.53, 5.37, 37.18], [7.52, 7.4, 35.9], [8.54, 5.36, 34.58], [7.56, 7.42, 33.28], [8.58, 5.39, 31.97], [7.48, 7.48, 30.76], [8.54, 0.29, 41.01], [9.55, 8.41, 39.74], [8.53, 0.29, 38.49], [9.55, 8.41, 37.18], [8.53, 0.29, 35.9], [9.56, 8.41, 34.58], [8.5, 0.26, 33.28], [9.59, 8.41, 31.95], [8.46, 0.28, 30.67], [5.49, 1.31, 41.01], [6.5, 9.43, 39.74], [5.49, 1.31, 38.49], [6.5, 9.43, 37.18], [5.49, 1.31, 35.9], [6.48, 9.43, 34.59], [5.47, 1.31, 33.29], [6.5, 9.44, 32.05], [5.41, 1.21, 30.69]], "largest_force_eV_per_A": 0.059}, "notes_on_the_results": {"warnings": ["Alone, the slab of In₂O₃ has states deep in its gap, as a face that isn't fully reconstructed does. Its bare levels, the dipole and the work may therefore be far from a real surface's, and so may the line-up where the crystals hardly bond.", "The Fermi level has reached r²SCAN's own conduction band, whose carriers hold it back, so the barriers are less sure. The edges are read just behind the relaxed atoms.", "A negative barrier's size isn't reliable, since the edges were corrected after the charge had settled, and the k-mesh misses the band's extremum. It means that there is little or no barrier, and that the other is about the gap.", "The joined cell has rearranged, moving an atom of O in In₂O₃ by 1.7 Å and an atom of Si in WSi₂ by 3.6 Å, and another search could end elsewhere.", "The crystals have begun to react or mix, and the values include that. These atoms have lost at least half of their shortest bonds to their own crystal, and are bonded to the other: 1 O of In₂O₃ (from In to Si) and 1 Si of WSi₂ (from W to O).", "Alone, the slab of In₂O₃ has rearranged, moving an atom of O by 2.9 Å. Its bare levels are that slab's, and the work is measured against it.", "The method joins the film to the table's slab again only where under 0.5 J/m² of work is left, so this joined cell is the search's own, and may not be the lowest. A lower one would have a higher work, and could have another line-up and dipole.", "The comparison with measurements had each search's own bare slabs and joined cell, so it doesn't test a work that is found this way."]}, "run_times": ["structure search with the learned potential PET-MAD and D3 (250 atoms): 718 s on 16 vCPUs (Intel Xeon).", "r²SCAN+rVV10 potentials and edges of a bulk crystal in our DFT code (40 atoms): 42 s on 16 vCPUs (Intel Xeon).", "HSE06 band edges of a bulk crystal in our DFT code (40 atoms): 15 s on 60 vCPUs (AMD EPYC).", "r²SCAN+rVV10 relaxation of a slab in our DFT code, 5 runs (90 to 250 atoms): 136 to 1,420 s each on 16 vCPUs (AMD EPYC, Intel Xeon).", "r²SCAN+rVV10 single point of a slab in our DFT code, 2 runs (250 atoms): 366 to 763 s each on 60 vCPUs (AMD EPYC).", "r²SCAN+rVV10 single point of a slab in our DFT code, 3 runs (90 to 160 atoms): 97 to 308 s each on 16 vCPUs (AMD EPYC).", "r²SCAN+rVV10 single point of the table's slab in our DFT code (160 atoms): 214 s on 16 vCPUs (AMD EPYC).", "HSE06 band edges of In₂O₃, at listed points and over the zone, in our DFT code (40 atoms): 23 s on 16 vCPUs (Intel Xeon)."]}